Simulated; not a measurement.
{"formula": "Fr4CuSi2O7", "space_group": "P-1", "property": "effective masses", "method": {"name": "r²SCAN without spin–orbit coupling or phonons, as the bare bands' conductivity masses, averaged over each edge's carriers at 300 K", "program": "The DFT code and BoltzTraP2 26.3.1"}, "notes": ["A carrier's mass is the harmonic mean over directions.", "The distance to the next band is the least at one k-point, among the states within 0.1 eV of the edge.", "The moments are held in their order, which a real crystal may have lost at 300 K. Another order, even of nearly the same energy, can halve or double a heavy mass.", "Values are capped at 50 mₑ. A heavier mass is only rough, and the interpolation's noise can make it far too light.", "The remaining notes are on the crystal's structure and ground state.", "Nearly all the compounds of Fr from which the hull is built are copies of like elements' compounds, so a missing competing phase is likelier than usual.", "r²SCAN can choose the wrong magnetic order, or give one to a crystal that really has none."], "caution": "Some of these results are doubtful; see the notes after them.", "values": {"electron_mass_mₑ": "over 50", "electron_masses_by_direction_mₑ": {"at 7° from a": 35, "at 13° from b": "over 50", "normal to the ab plane": "over 50"}, "electron_density_of_states_mass_mₑ": 14, "effective_density_of_conduction_states_at_300_K_per_cm3": 1.3e+21, "distance_to_the_next_conduction_band_of_its_spin_eV": 0.88, "hole_mass_mₑ": 50, "hole_masses_by_direction_mₑ": {"along a": 17, "at 14° from [01−1]": "over 50", "at 19° from the normal to the ac plane": "over 50"}, "hole_density_of_states_mass_mₑ": 14, "effective_density_of_valence_states_at_300_K_per_cm3": 1.4e+21, "distance_to_the_next_valence_band_of_its_spin_eV": 0.76}, "structure": {"cell": {"a": 6.621, "b": 7.708, "c": 7.524, "alpha": 105.98, "beta": 109.27, "gamma": 110.32}, "sites": [["Fr", "2i", 0.2818, 0.7659, 0.7289], ["Fr", "2i", 0.3927, 0.6209, 0.226], ["Cu", "1a", 0, 0, 0], ["Si", "2i", 0.0094, 0.1323, 0.7213], ["O", "1b", 0, 0, 0.5], ["O", "2i", 0.0395, 0.3506, 0.7326], ["O", "2i", 0.2247, 0.0075, 0.2558], ["O", "2i", 0.2336, 0.1508, 0.9205]], "relaxed_in": "r²SCAN", "starting_structure": "a guess, made by putting other elements into another crystal's structure, with its cell estimated from like compounds, by learned potentials and a fit to DFT's volumes"}, "ground_state": {"method": "r²SCAN", "program": "dft", "energy_above_hull_meV_per_atom": 0, "magnetic_order": "antiferromagnetic"}, "notes_on_the_results": {"notes": ["Electrons: 34.6 mₑ at 7° from a, 150 at 13° from b and 2500 normal to the ab plane, with a harmonic mean of 83. Their density-of-states mass, with all bands and valleys, is 13.8 mₑ. At the edge's own wavevector, the next band of its spin lies 1.97 eV higher. Among the states within 0.1 eV of the edge, that vertical distance falls to about 0.88 eV.", "Holes: 17.3 mₑ along a, 550 at 14° from [01−1] and 1100 at 19° from the normal to the ac plane, with a harmonic mean of 49.6. Their density-of-states mass, with all bands and valleys, is 14.5 mₑ. At the edge's own wavevector, the next band of its spin lies 0.85 eV lower. Among the states within 0.1 eV of the edge, that vertical distance falls to about 0.76 eV.", "The gap of these bands, 1.64 eV, is well under HSE06's, 3.71, but HSE06 can overstate the gaps of such compounds, so either may be the nearer.", "The magnetic cell is twice as large as the crystal's primitive cell. That folds the bands, so the next band can be the same one, brought from another wavevector.", "The remaining notes are on the crystal's structure and ground state.", "Without a U, the gap in r²SCAN of a compound with moments on an open d shell can be several times too narrow."], "on_the_method": {"known_error": "We have no test on magnets or on bands as narrow as its electrons' and holes', whose masses depend strongly on the functional, and whose real carriers often hop as small polarons."}}, "run_times": {"this_property": ["r²SCAN single point with band energies, 4 runs (28 atoms, 80 k-points, spin-polarised): from 2.2 min (bands at 40 k-points) to 11 min (bands at 320 k-points) on 16 vCPUs, summing to 19 min.", "BoltzTraP2, band interpolation and Boltzmann transport (28 atoms, 4 bands, 51 irreducible k-points): 2 s on 4 vCPUs (AMD EPYC).", "Together these used 5.1 vCPU-hours."]}}